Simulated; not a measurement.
{"title": "N dissolved in Hf, between its sites and at its vacancies", "series": ["Light impurities in Hf, at vacancies", "Light impurities in Hf, between the sites", "N in elemental metals, at vacancies", "N in elemental metals, between the sites"], "method": "Plane-wave PAW DFT in VASP 6.6.1, in a neutral periodic cell of the ideal crystal, of fixed size, with no spin–orbit coupling. The supercells have no spin, though PBEsol tested the guest's main structures for a moment. The learned potentials PET-MAD-S 1.6 and PET-OMat-S 1.0 proposed structures and shaped the optimiser's steps, and give none of the values. r²SCAN relaxed them with quicker settings: a coarse 2×2×2 k-mesh, a smearing of 0.2 eV, a cutoff of 400 eV, and softer PAW datasets, some with fewer semicore shells. Those also gave the guest's force constants, by central differences with the host held still. Its final energies are single points at 500 eV, with the recommended or harder datasets, on a 5×5×4 mesh in the coarse mesh's density (Harris's energy), extrapolated from a smearing of 0.1 eV to none. For those each structure was given any symmetry that it had within 0.1 Å, and stretched to those datasets' lattice, which was relaxed at 800 eV. r²SCAN+rVV10, PBEsol and RPBE gave single points at those structures on the coarse mesh, stretched to each one's own lattice (for r²SCAN+rVV10 only to first order, by the pressure), and take r²SCAN's correction for the mesh and its force constants. Each relaxed its own gases and elements.", "search": "Each potential relaxed the guest from starts all over the crystal and within 2.8 Å of each vacancy, and shook the lowest forms. r²SCAN screened the unlike low ones by single points, and relaxed the likeliest. A lower form can be missed, and the guest meets no other defect or guest. Twenty random cases were searched again, harder and from another seed but with the same potentials. They gave no lower interstitial, and one trap that was 0.04 eV lower. ", "definitions": "A solution energy is that of putting one guest atom in the crystal, in the lowest form found, and is positive where that costs energy. It's static unless it has the zero-point energies, of the guest and the gas alone. At a vacancy the guest may take the empty site or lie beside it, and the removed atom joins the host. A binding energy is that gained when an interstitial guest meets a vacancy that is already there. A solubility is the guests per host atom in equilibrium with 1 bar of each named gas, for an ideal gas and guests that don't meet. Above about −2 it only says how far the guest's activity must fall for the solution to be dilute, and any compound that the guest forms with the host would cap it. Values at a temperature count the guest's own harmonic vibrations and its equivalent places, but not the host's vibrations, expansion, melting or changes of phase, which can be worth a decade or two. A relaxation volume is the defect's swelling of the crystal at a fixed shape: the rise in the cell's pressure times its volume, over the bulk modulus for an even scaling of the perfect crystal. A free crystal's can differ much where the crystal is anisotropic or its atoms shift under pressure, and a small one even in sign. The strain energy is roughly what the even swelling would release, and hasn't been taken off.", "known_errors": "The main method was set against measurements of B, C, N or O in metals, few of which are the metals of chips: 4 heats of solution were off by 35% on average (0.32 eV, at worst 0.76, and 1 too high), and their changes between hosts by 29%, with the right sign in 3 of the 3 large ones; 3 heats of solution under −2 eV were off by 3% on average (0.18 eV, at worst 0.25, and 2 too high), and their changes between hosts by 15%, with the right sign in 2 of the 2 large ones; 3 solubilities were off by 1.6 decades on average (at worst 1.6, and 1 too high). That missed our marks for the heats of solution. Any other quantity here is unchecked. In tests, a still finer mesh moved solution and binding energies by up to 0.07 eV (6%) in eight cases, harder datasets at 600 eV by up to 0.04 eV (1%) in six, and a self-consistent density moved five solution energies by up to 0.03 eV (1%). Seventeen metals' vacancies were within 3% of a second program's. The fine mesh's own correction can be 0.6 eV (20 to 60%), so the other methods, which borrow it, aren't wholly independent. The cell's size wasn't tested. Relaxation volumes come from the coarse mesh, and were up to 12% off for five interstitials, and probably about 20% for copper's vacancy, though one doubtful test gave 50%.", "host": {"name": "Hf", "structure": "hexagonal close-packed", "space_group": "P6_3/mmc (194)", "r²SCAN lattice constants, Å": [3.193, 3.193, 5.037], "r²SCAN bulk modulus, under a uniform stretch with no relaxation, GPa": 114, "supercell": "96 sites, about 13 Å or more from their images"}, "forms": {"as an interstitial": {"solution energy, eV": {"from N₂ gas": {"static": {"r²SCAN": -4.31, "r²SCAN+rVV10": -4.46, "PBEsol": -4.13, "RPBE": -3.42}, "with zero-point energies": {"r²SCAN": -4.3, "r²SCAN+rVV10": -4.44, "PBEsol": -4.11, "RPBE": -3.4}}, "from NH₃, leaving H₂": {"static": {"r²SCAN": -3.32, "r²SCAN+rVV10": -3.46, "PBEsol": -2.9, "RPBE": -2.6}, "with zero-point energies": {"r²SCAN": -3.75, "r²SCAN+rVV10": -3.89, "PBEsol": -3.32, "RPBE": -3.01}}}, "agreement": "r²SCAN, r²SCAN+rVV10, PBEsol and RPBE put the static solution energy from N₂ gas from -4.46 to -3.42 eV, a spread of 24% of r²SCAN's value.", "log₁₀ of the solubility in this form": {"under N₂": {"100 °C": {"r²SCAN": 53.8, "r²SCAN+rVV10": 55.8, "PBEsol": 51.3, "RPBE": 41.7}, "400 °C": {"r²SCAN": 27.9, "r²SCAN+rVV10": 28.9, "PBEsol": 26.5, "RPBE": 21.1}, "800 °C": {"r²SCAN": 15.9, "r²SCAN+rVV10": 16.6, "PBEsol": 15.0, "RPBE": 11.7}}, "under NH₃ and H₂": {"100 °C": {"r²SCAN": 50.6, "r²SCAN+rVV10": 52.5, "PBEsol": 44.8, "RPBE": 40.6}, "400 °C": {"r²SCAN": 28.6, "r²SCAN+rVV10": 29.7, "PBEsol": 25.4, "RPBE": 23.1}, "800 °C": {"r²SCAN": 18.6, "r²SCAN+rVV10": 19.3, "PBEsol": 16.6, "RPBE": 15.1}}}, "r²SCAN's lowest form": {"form": "The guest lies 2.23 Å from the nearest site, which is one of Hf.", "guest's nearest atoms' distances, Å": {"Hf": [2.22, 2.22, 2.22, 2.22, 2.22, 2.22]}, "guest's Bader charge, e": -1.93, "guest's Bader volume, Å³": 11.1, "quanta of the guest's vibrations, meV": [62, 62, 62], "relaxation volume, Å³": 4.0, "strain energy of the fixed cell, eV": 0.0, "atoms around the guest (x y z from it, Å)": "Hf 0.00 1.82 -1.27; Hf -1.58 -0.91 -1.27; Hf 1.58 -0.91 -1.27; Hf -1.58 0.91 1.27; Hf 1.58 0.91 1.27; Hf 0.00 -1.82 1.27; Hf -3.21 1.85 -1.28; Hf 3.21 1.85 -1.28"}}, "at a vacancy": {"lone vacancy's formation energy, eV": {"r²SCAN": 2.55, "r²SCAN+rVV10": 2.66, "PBEsol": 2.36, "RPBE": 2.25}, "solution energy, with the making of the vacancy, eV": {"from N₂ gas": {"static": {"r²SCAN": -1.26, "r²SCAN+rVV10": -1.28, "PBEsol": -1.24, "RPBE": -0.75}, "with zero-point energies": {"r²SCAN": -1.25, "r²SCAN+rVV10": -1.27, "PBEsol": -1.23, "RPBE": -0.73}}, "from NH₃, leaving H₂": {"static": {"r²SCAN": -0.27, "r²SCAN+rVV10": -0.28, "PBEsol": -0.01, "RPBE": 0.07}, "with zero-point energies": {"r²SCAN": -0.7, "r²SCAN+rVV10": -0.71, "PBEsol": -0.43, "RPBE": -0.35}}}, "binding energy, eV": {"static": {"r²SCAN": -0.5, "r²SCAN+rVV10": -0.52, "PBEsol": -0.53, "RPBE": -0.41}, "with zero-point energies": {"r²SCAN": -0.49, "r²SCAN+rVV10": -0.51, "PBEsol": -0.52, "RPBE": -0.41}}, "agreement": "r²SCAN, r²SCAN+rVV10, PBEsol and RPBE put the static binding energy from -0.53 to -0.41 eV, a spread of 24% of r²SCAN's value.", "note": "The guest is hardly bound, or repelled, at the places tried near that vacancy, and one further off may bind it more.", "log₁₀ of the solubility in this form, with vacancies in equilibrium": {"under N₂": {"100 °C": {"r²SCAN": 13.5, "r²SCAN+rVV10": 13.7, "PBEsol": 13.2, "RPBE": 6.5}, "400 °C": {"r²SCAN": 5.9, "r²SCAN+rVV10": 6.0, "PBEsol": 5.7, "RPBE": 2.0}, "800 °C": {"r²SCAN": 2.4, "r²SCAN+rVV10": 2.5, "PBEsol": 2.3, "RPBE": 0.0}}, "under NH₃ and H₂": {"100 °C": {"r²SCAN": 10.2, "r²SCAN+rVV10": 10.3, "PBEsol": 6.6, "RPBE": 5.4}, "400 °C": {"r²SCAN": 6.6, "r²SCAN+rVV10": 6.7, "PBEsol": 4.6, "RPBE": 4.0}, "800 °C": {"r²SCAN": 5.2, "r²SCAN+rVV10": 5.2, "PBEsol": 3.9, "RPBE": 3.5}}}, "in r²SCAN": {"form": "The guest lies 2.14 Å from the nearest site, which is one of Hf. Site with no atom of its own within 0.7 Å: Hf (2.3 Å from the guest).", "guest's nearest atoms' distances, Å": {"Hf": [2.16, 2.16, 2.18, 2.18, 2.18]}, "guest's Bader charge, e": -1.82, "guest's Bader volume, Å³": 13.0, "quanta of the guest's vibrations, meV": [52, 63, 63], "relaxation volume, Å³": -3.2, "strain energy of the fixed cell, eV": 0.0, "atoms around the guest (x y z from it, Å)": "Hf -0.10 -1.84 -1.13; Hf -1.64 0.84 -1.13; Hf 1.55 0.89 -1.25; Hf 1.46 -0.93 1.33; Hf -0.08 1.73 1.33; Hf 3.13 1.81 1.35; Hf 3.14 -1.89 -1.22; Hf -0.07 3.67 -1.22"}}}, "run_times": ["a perfect crystal, relaxed in r²SCAN in VASP, 3 runs (2 atoms): 111 to 262 s each on 32 vCPUs (AMD EPYC).", "a perfect crystal, relaxed in PBEsol in VASP, 2 runs (2 atoms): 123 to 167 s each on 32 vCPUs (AMD EPYC).", "a perfect crystal, relaxed in RPBE in VASP, 2 runs (2 atoms): 101 to 115 s each on 32 vCPUs (AMD EPYC).", "a perfect crystal, relaxed in r²SCAN+rVV10 in VASP, 2 runs (2 atoms): 176 to 178 s each on 32 vCPUs (AMD EPYC).", "a reference gas, relaxed in r²SCAN in VASP, with its vibrations, 3 runs (2 to 4 atoms): 197 to 542 s each on 16 vCPUs (AMD EPYC).", "a reference gas, relaxed in PBEsol in VASP, with its vibrations, 3 runs (2 to 4 atoms): 131 to 211 s each on 16 vCPUs (AMD EPYC).", "a reference gas, relaxed in RPBE in VASP, with its vibrations, 3 runs (2 to 4 atoms): 90 to 210 s each on 16 vCPUs (AMD EPYC).", "a reference gas, relaxed in r²SCAN+rVV10 in VASP, with its vibrations, 3 runs (2 to 4 atoms): 550 to 1,448 s each on 16 vCPUs (AMD EPYC).", "single points in r²SCAN and r²SCAN+rVV10 in VASP, with Bader charges by critic2, and r²SCAN's levels on the fine mesh, 5 runs (95 to 97 atoms): 4,509 to 9,825 s each on 32 vCPUs (AMD EPYC, Intel Xeon).", "a PBEsol single point in VASP, on the coarse mesh, 5 runs (95 to 97 atoms): 996 to 1,954 s each on 16 vCPUs (AMD EPYC, Intel Xeon).", "a RPBE single point in VASP, on the coarse mesh, 5 runs (95 to 97 atoms): 997 to 2,392 s each on 16 vCPUs (AMD EPYC, Intel Xeon).", "a search for forms and paths with the learned potential PET-MAD-S 1.6, which only proposes structures (97 atoms): 184 s on 8 vCPUs (AMD EPYC).", "a search for forms and paths with the learned potential PET-OMat-S 1.0, which only proposes structures (97 atoms): 194 s on 8 vCPUs (AMD EPYC).", "the choice of the next runs, with any further paths from the learned potential PET-MAD-S 1.6, 3 runs: 2 s each on 4 vCPUs (AMD EPYC).", "a r²SCAN single point in VASP, to screen a proposed structure, 11 runs (95 to 97 atoms): 888 to 5,358 s each on 16 vCPUs (AMD EPYC, Intel Xeon).", "a r²SCAN relaxation in VASP, with the guest's force constants, 2 runs (96 to 97 atoms): 3,074 to 6,379 s each on 32 vCPUs (AMD EPYC, Intel Xeon).", "a r²SCAN search for a saddle in VASP, with the guest's force constants and a descent to its ends (97 atoms): 5,619 s on 32 vCPUs (AMD EPYC).", "PBEsol single points in VASP, with and without spin, 3 runs (96 to 97 atoms): 1,486 to 2,844 s each on 16 vCPUs (AMD EPYC, Intel Xeon).", "a search for single sites' forms with the learned potential PET-MAD-S 1.6, which only proposes structures (95 atoms): 91 s on 4 vCPUs (AMD EPYC).", "a search for single sites' forms with the learned potential PET-OMat-S 1.0, which only proposes structures (95 atoms): 78 s on 4 vCPUs (AMD EPYC).", "a r²SCAN relaxation in VASP (95 atoms): 1,118 s on 32 vCPUs (AMD EPYC).", "a search for the guest's forms at a vacancy with the learned potential PET-MAD-S 1.6, which only proposes structures (96 atoms): 164 s on 8 vCPUs (AMD EPYC).", "a search for the guest's forms at a vacancy with the learned potential PET-OMat-S 1.0, which only proposes structures (96 atoms): 85 s on 8 vCPUs (AMD EPYC)."]}